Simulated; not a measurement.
{"series": "Adsorption of chlorinating gases on fluorinated monoclinic ZrO₂(-111), with 18.0 F per nm²", "what_changes": "the gas", "about": "These values are gathered from the members' own records, and the series may have further members that aren't given here. A pair of members is compared in the methods that have both. The methods disagree on it if two put it in opposite orders, each by more than any stated margin, and it's otherwise too close to tell if one is within that margin. Signs are counted likewise. A percentage is null where the mean size is within the margin. Agreement between methods doesn't show that they're right.", "quantities": [{"quantity": "adsorption energy, in eV", "methods_and_checks": ["Plane-wave PAW DFT, with one adsorbate in a periodic slab's cell. A learned potential proposed the poses, r²SCAN+rVV10 relaxed the best, and the other functionals took its lowest structure, which they relaxed again on metals and left as it was elsewhere, so another form may be lower in them. Each value is for the lowest structure found in which the adsorbate stays whole, counted from the clean slab and the free adsorbate, and is negative for binding. A member that reacted in every start, or in effect in its lowest structure, is missing. Reactions weren't searched for and no barrier was calculated, so a member with no remark on a lower product may be only metastable too. Members can also differ in their cell, as each one's coverage shows, and unlike surfaces in their slab's thickness and in how fully they're ended."], "members": [{"member": "HCl", "note": "0.8 per nm²; Cl bonded to the surface's Zr at 3.04 Å, hydrogen-bonded, with 1 Zr–F bond of the slab opened; counted from a metastable form of the clean slab; its class is unchecked against measurements", "r²SCAN+rVV10": -0.39, "rev-vdW-DF2": -0.31, "RPBE-D3": -0.18, "HSE06-D3": -0.45, "ωB97M-V": -0.38}, {"member": "Cl2", "note": "0.8 per nm²; Cl partly bonded to the surface's Zr at 3.34 Å; counted from a metastable form of the clean slab; its class is unchecked against measurements", "r²SCAN+rVV10": -0.38, "rev-vdW-DF2": -0.28, "RPBE-D3": -0.16, "HSE06-D3": -0.38, "ωB97M-V": -0.37}, {"member": "BCl3", "note": "0.8 per nm²; Cl bonded to the surface's Zr at 2.67 Å, with 3 Zr–F bonds of the slab opened; counted from a metastable form of the clean slab; its class is unchecked against measurements", "r²SCAN+rVV10": -0.44, "rev-vdW-DF2": -0.12, "RPBE-D3": 0.43, "HSE06-D3": -0.45, "ωB97M-V": -0.5}], "agreement": {"margin": 0.05, "all methods": {"on_each_member's_sign": {"agree": 2, "disagree": 1}, "on_each_pair's_order": {"agree": 0, "disagree": 2, "too_close_to_tell": 1}}, "rev-vdW-DF2 against r²SCAN+rVV10": {"on_each_member's_sign": {"agree": 3, "disagree": 0}, "on_each_pair's_order": {"agree": 0, "disagree": 1, "too_close_to_tell": 2}, "mean_difference": 0.167, "mean_absolute_difference_as_percent_of_the_mean_size": 41.3, "mean_absolute_difference_in_changes_between_members_as_percent_of_their_mean_size": null}, "RPBE-D3 against r²SCAN+rVV10": {"on_each_member's_sign": {"agree": 2, "disagree": 1}, "on_each_pair's_order": {"agree": 0, "disagree": 1, "too_close_to_tell": 2}, "mean_difference": 0.433, "mean_absolute_difference_as_percent_of_the_mean_size": 107.4, "mean_absolute_difference_in_changes_between_members_as_percent_of_their_mean_size": null}, "HSE06-D3 against r²SCAN+rVV10": {"on_each_member's_sign": {"agree": 3, "disagree": 0}, "on_each_pair's_order": {"agree": 1, "disagree": 0, "too_close_to_tell": 2}, "mean_difference": -0.0233, "mean_absolute_difference_as_percent_of_the_mean_size": 5.8, "mean_absolute_difference_in_changes_between_members_as_percent_of_their_mean_size": null}, "ωB97M-V against r²SCAN+rVV10": {"on_each_member's_sign": {"agree": 3, "disagree": 0}, "on_each_pair's_order": {"agree": 1, "disagree": 0, "too_close_to_tell": 2}, "mean_difference": -0.0133, "mean_absolute_difference_as_percent_of_the_mean_size": 6.6, "mean_absolute_difference_in_changes_between_members_as_percent_of_their_mean_size": null}}}]}